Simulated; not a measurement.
{"material": "I4/mmm Ba₂HfS₄(001) on P2/c YTaO₄(11-1)", "family": "junctions of semiconductors and insulators", "design": {"substrate": "YTaO4", "film": "Ba2HfS4", "fit": 1}, "method": "One abrupt interface between two stoichiometric slabs in vacuum, at 0 K, with the film strained to the substrate. Indices are on the axes of each space group's standard setting. Each crystal was relaxed beforehand in r²SCAN+rVV10 in VASP. The learned potential PET-MAD ranked its faces and endings, and with D3 chose the arrangement, and but for magnetic metals and some other magnets set the film's thinning and inner displacements and each slab's far face, which DFT holds as they are. r²SCAN+rVV10 in our DFT code (PAW, 480 eV, dipole correction) relaxed up to 6 Å on each side of the interface, and the same atoms of each slab alone, for up to three pairs of endings. The values are those of the pair with the highest work of separation less the cost of its two cuts, which is the potential's less what the bare slabs gain in DFT. Band edges are those of the unstrained bulk crystals in HSE06, plus any spin–orbit shift from r²SCAN in VASP, lined up by the atoms' potentials in each slab's middle, and followed to the interface along any field there.", "check_against_measurements": {"summary": "The valence offsets were compared with published measurements on 103 pairs, whatever face was measured, and the conduction offsets on 40, many of them derived from measured gaps. They were 0.91 and 0.93 eV off (root mean square). Half of the valence offsets were within 0.38 eV, but 19 missed by over 1 eV, and the worst by 3.9 eV. Sorted afterwards, those with a face that is said to be made neutral by a partly filled plane, or with a warning of a field, did no better than predicting no change, and those with a gap of over 6 eV were about 1.2 eV off. The work and the dipole are unchecked. About a fifth of the library was added after this comparison: most of its magnets, ordered alloys and semimetals, every crystal of over 24 atoms, and those with Pr, Nd or a noble gas.", "properties": {"valence offset": {"bar": "missed, with a mean error in a change of 0.92 eV, against a bar of 0.35 and 1.76 for predicting no change", "least_change_taken_as_resolved": "0.95 eV"}, "conduction offset": {"bar": "missed, with a mean error in a change of 0.70 eV, against a bar of 0.35 and 1.42 for predicting no change", "least_change_taken_as_resolved": "0.95 eV"}}}, "known_limit": "Our DFT code often warns that a k-mesh, which is shifted off Γ, lacks the crystal's symmetry. For 107 bulk crystals with that warning, the HSE06 gaps were within 0.1 eV of VASP's. Its effect on the slabs is untested.", "warnings": ["Nothing tests how far the two crystals would react in time, or whether this interface could be grown. Other faces, endings or oxygen contents can give very different values."], "substrate": {"formula": "YTaO4", "space_group": "P2/c", "lattice_lengths_A": [5.108, 5.432, 5.293], "face": "(11-1)", "cells_in_the_ending": 1, "outer_planes_before_relaxing": "O₃, Y₂TaO at 1.0 Å, TaO at 1.3 Å, O₃ at 2.0 Å", "on_the_relaxed_bare_face": "each element's outermost atom lies at a depth of 0.0 Å for O, 1.1 Å for Ta and 1.1 Å for Y", "hse06_gap_eV": 5.63, "r2scan_rvv10_gap_without_spin_orbit_coupling_eV": 4.56, "spin_orbit_coupling_included": true, "bare_ionisation_energy_eV": 8.23, "bare_electron_affinity_eV": 2.6}, "film": {"formula": "Ba2HfS4", "space_group": "I4/mmm", "lattice_lengths_A": [4.922, 4.922, 15.737], "face": "(001)", "cells_in_the_ending": 1, "outer_planes_before_relaxing": "S, Ba at 0.3 Å, HfS₂ at 2.6 Å", "on_the_relaxed_bare_face": "each element's outermost atom lies at a depth of 0.0 Å for S, 0.2 Å for Ba and 2.6 Å for Hf", "note": "The lattice lengths are the unstrained crystal's, and the bare levels the strained film's.", "hse06_gap_eV": 1.62, "r2scan_rvv10_gap_without_spin_orbit_coupling_eV": 1.15, "spin_orbit_coupling_included": true, "bare_ionisation_energy_eV": 4.39, "bare_electron_affinity_eV": 2.77}, "fit": "4 cells of Ba₂HfS₄(001) on 2 of YTaO₄(11-1), with [1-10] along [101], in 92.4 Å² and 228 atoms; the film is strained by −0.2% and −4.4% in the plane and +1.5% along its normal", "values": {"valence_offset_eV": 2.57, "conduction_offset_eV": -1.44, "work_of_separation_J_per_m2": 0.61, "shortest_distance_across_A": 2.63, "interface_dipole_eV": -1.27, "alignment": "straddling (type I), with the lower conduction edge in Ba₂HfS₄ and the higher valence edge in Ba₂HfS₄"}, "standard_errors": {}, "definitions": {"valence_offset_eV": "The film's valence edge less the substrate's.", "conduction_offset_eV": "The film's conduction edge less the substrate's.", "work_of_separation_J_per_m2": "The energy to part the interface into two relaxed slabs, with the film still strained.", "shortest_distance_across_A": "The shortest distance between an atom of the substrate and one of the film.", "interface_dipole_eV": "How far joining raises the film's levels against the substrate's, from where a common vacuum level puts them."}, "search": ["the learned potential PET-MAD, with D3's dispersion, relaxed 32 placings, and has a work of separation of 0.68 J/m² for this one", "YTaO₄ ends, before relaxing and in one cell of its face, in O₃, Y₂TaO at 1.0 Å, TaO at 1.3 Å, O₃ at 2.0 Å", "Ba₂HfS₄ ends, before relaxing and in one cell of its face, in S, Ba at 0.3 Å, HfS₂ at 2.6 Å"], "other_endings": [], "bonding": "shortest distance across 2.63 Å (Ba–O, the film's atom first); contacts within 1.17 times their covalent radii and 0.7 Å of both atoms' shortest: Ba–O 5.4 per nm² at 2.63–3.03 Å, S–Ta 1.1 per nm² at 2.70 Å, S–Y 2.2 per nm² at 2.89–3.00 Å", "structure": {"cell_A": [[6.925, 0.0, 0.0], [-0.277, 13.349, 0.0], [0.0, 0.0, 56.0]], "symbols": "O O O O Ta Y Y Ta O O O O O O O O Ta Y Y Ta O O O O O O O O Ta Y Y Ta O O O O O O O O Ta Y Y Ta O O O O O O O O Ta Y Y Ta O O O O O O O O Ta Y Y Ta O O O O O O O O Ta Y Y Ta O O O O O O O O Ta Y Y Ta O O O O O O O O Ta Y Y Ta O O O O O O O O Ta Y Y Ta O O O O O O O O Ta Y Y Ta O O O O O O O O Ta Y Y Ta O O O O S Ba Hf S S Ba S S Ba Hf S S Ba S S Ba Hf S S Ba S S Ba Hf S S Ba S S Ba Hf S S Ba S S Ba Hf S S Ba S S Ba Hf S S Ba S S Ba Hf S S Ba S S Ba Hf S S Ba S S Ba Hf S S Ba S S Ba Hf S S Ba S S Ba Hf S S Ba S", "substrate_atoms": 144, "positions_from_the_learned_potential_A": [[0.92, 4.75, 7.37], [4.75, 5.14, 7.78], [6.84, 0.86, 7.67], [2.74, 1.31, 8.11], [6.52, 4.1, 8.5], [4.83, 0.47, 8.51], [3.0, 3.63, 8.58], [1.3, 0.18, 8.63], [5.1, 2.73, 8.49], [0.91, 3.15, 9.46], [6.47, 5.69, 9.55], [2.85, 5.72, 9.6], [1.21, 0.61, 10.59], [4.78, 0.8, 10.77], [3.31, 3.15, 10.79], [6.01, 3.63, 11.45], [2.84, 6.23, 11.5], [1.19, 2.7, 11.64], [6.3, 5.94, 11.77], [4.66, 2.43, 11.87], [1.48, 5.03, 11.93], [4.21, 5.48, 12.54], [6.34, 1.23, 12.6], [2.94, 1.34, 12.76], [4.54, 2.9, 13.79], [1.14, 3.02, 13.95], [6.59, 5.44, 14.01], [2.41, 5.88, 14.63], [2.84, 1.82, 14.68], [4.5, 4.99, 14.8], [6.3, 1.51, 14.9], [1.04, 4.67, 15.03], [1.47, 0.62, 15.07], [4.21, 1.06, 15.69], [2.74, 3.48, 15.76], [6.27, 3.6, 15.92], [0.94, 5.16, 16.94], [4.46, 5.27, 17.1], [6.59, 1.02, 17.17], [2.41, 1.46, 17.79], [6.16, 4.08, 17.83], [4.5, 0.57, 17.96], [2.7, 3.76, 18.06], [1.04, 0.25, 18.18], [4.79, 2.87, 18.23], [0.61, 3.31, 18.85], [6.06, 5.74, 18.91], [2.66, 5.85, 19.07], [0.94, 0.74, 20.1], [4.5, 0.88, 20.25], [3.02, 3.34, 20.35], [5.78, 3.75, 20.93], [2.57, 6.35, 21.03], [0.94, 2.78, 21.01], [5.96, 6.06, 21.2], [4.41, 2.55, 21.35], [1.21, 5.17, 21.71], [3.88, 5.62, 22.1], [6.07, 1.29, 22.05], [2.81, 1.45, 22.24], [4.44, 3.05, 23.27], [0.9, 2.95, 23.19], [6.18, 5.67, 23.4], [2.09, 6.04, 24.46], [2.7, 1.91, 24.18], [4.26, 5.16, 24.48], [6.16, 1.62, 24.25], [0.78, 4.72, 23.96], [1.29, 0.71, 24.58], [4.12, 1.33, 25.22], [2.52, 3.64, 24.98], [6.65, 3.96, 25.3], [4.24, 11.43, 7.37], [1.15, 11.81, 7.78], [3.24, 7.53, 7.67], [6.06, 7.99, 8.11], [2.91, 10.78, 8.5], [1.23, 7.15, 8.51], [6.32, 10.3, 8.58], [4.62, 6.85, 8.63], [1.5, 9.41, 8.49], [4.23, 9.83, 9.46], [2.87, 12.36, 9.55], [6.18, 12.39, 9.6], [4.53, 7.28, 10.59], [1.18, 7.47, 10.77], [6.63, 9.83, 10.79], [2.41, 10.31, 11.45], [6.16, 12.91, 11.5], [4.52, 9.38, 11.64], [2.7, 12.62, 11.77], [1.06, 9.1, 11.87], [4.8, 11.71, 11.93], [0.61, 12.15, 12.54], [2.74, 7.9, 12.6], [6.27, 8.02, 12.76], [0.94, 9.58, 13.79], [4.46, 9.69, 13.95], [2.99, 12.11, 14.01], [5.73, 12.56, 14.63], [6.16, 8.5, 14.68], [0.9, 11.66, 14.8], [2.7, 8.18, 14.9], [4.36, 11.35, 15.03], [4.79, 7.29, 15.07], [0.61, 7.73, 15.69], [6.06, 10.16, 15.76], [2.66, 10.27, 15.92], [4.26, 11.83, 16.94], [0.86, 11.95, 17.1], [2.99, 7.69, 17.17], [5.73, 8.14, 17.79], [2.56, 10.75, 17.83], [0.9, 7.24, 17.96], [6.03, 10.44, 18.06], [4.36, 6.93, 18.18], [1.19, 9.54, 18.23], [3.93, 9.99, 18.85], [2.46, 12.41, 18.91], [5.99, 12.52, 19.07], [4.26, 7.41, 20.1], [0.84, 7.49, 20.3], [6.32, 9.97, 20.32], [2.12, 10.39, 20.95], [5.89, 12.99, 20.97], [4.21, 9.52, 21.12], [2.48, 12.72, 21.23], [0.76, 9.19, 21.33], [4.54, 11.79, 21.36], [0.36, 12.26, 22.0], [2.45, 7.97, 22.12], [5.88, 8.18, 22.2], [0.67, 9.66, 23.24], [4.06, 9.87, 23.45], [2.86, 12.32, 23.47], [5.48, 12.7, 24.31], [5.77, 8.63, 24.11], [0.65, 11.79, 24.14], [2.2, 8.37, 24.54], [4.04, 11.41, 24.64], [4.34, 7.57, 24.85], [0.12, 7.77, 25.07], [5.82, 10.26, 25.15], [2.33, 10.73, 25.4], [1.3, 8.36, 48.63], [4.76, 8.36, 48.24], [1.3, 8.36, 46.08], [6.53, 6.69, 46.03], [6.45, 10.02, 46.04], [4.76, 8.36, 43.75], [1.29, 8.36, 43.46], [4.76, 8.36, 40.65], [1.3, 8.36, 40.35], [4.76, 8.36, 38.06], [6.46, 10.03, 38.06], [6.52, 6.69, 38.06], [1.3, 8.36, 35.77], [4.76, 8.36, 35.47], [1.29, 8.36, 32.66], [4.76, 8.36, 32.37], [1.35, 8.3, 29.99], [2.73, 10.28, 30.17], [3.43, 7.0, 30.1], [4.99, 8.16, 27.57], [1.7, 8.3, 27.51], [1.43, 1.68, 48.63], [4.9, 1.68, 48.24], [1.44, 1.68, 46.08], [6.66, 0.01, 46.03], [6.59, 3.35, 46.04], [4.9, 1.69, 43.75], [1.43, 1.68, 43.46], [4.9, 1.68, 40.65], [1.44, 1.69, 40.35], [4.9, 1.69, 38.06], [6.6, 3.35, 38.06], [6.66, 0.02, 38.06], [1.43, 1.69, 35.77], [4.9, 1.68, 35.47], [1.43, 1.68, 32.66], [4.9, 1.69, 32.37], [1.38, 1.66, 30.03], [2.79, 3.65, 29.96], [3.4, 0.24, 30.12], [4.61, 1.72, 27.76], [1.28, 1.55, 27.54], [4.69, 11.69, 48.63], [1.23, 11.69, 48.24], [4.69, 11.69, 46.08], [2.99, 10.03, 46.03], [3.2, 0.01, 46.04], [1.23, 11.7, 43.75], [4.69, 11.69, 43.46], [1.23, 11.7, 40.65], [4.69, 11.7, 40.35], [1.23, 11.7, 38.06], [3.2, 0.02, 38.06], [2.99, 10.03, 38.06], [4.69, 11.7, 35.77], [1.23, 11.69, 35.47], [4.69, 11.7, 32.66], [1.23, 11.7, 32.37], [4.68, 11.67, 30.02], [6.63, 13.05, 30.09], [6.23, 9.73, 29.89], [1.35, 11.57, 27.79], [4.53, 11.85, 27.37], [4.83, 5.02, 48.63], [1.37, 5.02, 48.24], [4.83, 5.02, 46.08], [3.13, 3.35, 46.03], [3.06, 6.69, 46.04], [1.36, 5.02, 43.75], [4.83, 5.02, 43.46], [1.36, 5.02, 40.65], [4.83, 5.02, 40.35], [1.37, 5.02, 38.06], [3.06, 6.69, 38.06], [3.13, 3.35, 38.06], [4.83, 5.02, 35.77], [1.36, 5.02, 35.47], [4.83, 5.02, 32.66], [1.37, 5.02, 32.37], [4.79, 5.02, 30.05], [-0.06, 6.32, 29.86], [6.28, 3.07, 30.01], [1.29, 4.79, 27.46], [4.6, 5.06, 27.39]], "relaxed_positions_A": [[0.92, 4.75, 7.37], [4.75, 5.14, 7.78], [6.84, 0.86, 7.67], [2.74, 1.31, 8.11], [6.52, 4.1, 8.5], [4.83, 0.47, 8.51], [3.0, 3.63, 8.58], [1.3, 0.18, 8.63], [5.1, 2.73, 8.49], [0.91, 3.15, 9.46], [6.47, 5.69, 9.55], [2.85, 5.72, 9.6], [1.21, 0.61, 10.59], [4.78, 0.8, 10.77], [3.31, 3.15, 10.79], [6.01, 3.63, 11.45], [2.84, 6.23, 11.5], [1.19, 2.7, 11.64], [6.3, 5.94, 11.77], [4.66, 2.43, 11.87], [1.48, 5.03, 11.93], [4.21, 5.48, 12.54], [6.34, 1.23, 12.6], [2.94, 1.34, 12.76], [4.54, 2.9, 13.79], [1.14, 3.02, 13.95], [6.59, 5.44, 14.01], [2.41, 5.88, 14.63], [2.84, 1.82, 14.68], [4.5, 4.99, 14.8], [6.3, 1.51, 14.9], [1.04, 4.67, 15.03], [1.47, 0.62, 15.07], [4.21, 1.06, 15.69], [2.74, 3.48, 15.76], [6.27, 3.6, 15.92], [0.94, 5.16, 16.94], [4.46, 5.27, 17.1], [6.59, 1.02, 17.17], [2.41, 1.46, 17.79], [6.16, 4.08, 17.83], [4.5, 0.57, 17.96], [2.7, 3.76, 18.06], [1.04, 0.25, 18.18], [4.79, 2.87, 18.23], [0.61, 3.31, 18.85], [6.06, 5.74, 18.91], [2.66, 5.85, 19.07], [0.94, 0.74, 20.1], [4.5, 0.87, 20.25], [3.02, 3.33, 20.34], [5.79, 3.74, 20.92], [2.56, 6.36, 21.03], [0.95, 2.78, 21.03], [5.96, 6.06, 21.22], [4.41, 2.54, 21.35], [1.2, 5.18, 21.71], [3.88, 5.61, 22.09], [6.07, 1.29, 22.05], [2.79, 1.46, 22.23], [4.43, 3.05, 23.26], [0.88, 2.96, 23.2], [6.17, 5.65, 23.4], [2.08, 6.03, 24.47], [2.7, 1.92, 24.17], [4.25, 5.17, 24.52], [6.17, 1.63, 24.27], [0.77, 4.72, 23.98], [1.28, 0.72, 24.58], [4.12, 1.33, 25.22], [2.5, 3.63, 24.98], [6.63, 3.96, 25.31], [4.24, 11.43, 7.37], [1.15, 11.81, 7.78], [3.24, 7.53, 7.67], [6.06, 7.99, 8.11], [2.91, 10.78, 8.5], [1.23, 7.15, 8.51], [6.32, 10.3, 8.58], [4.62, 6.85, 8.63], [1.5, 9.41, 8.49], [4.23, 9.83, 9.46], [2.87, 12.36, 9.55], [6.18, 12.39, 9.6], [4.53, 7.28, 10.59], [1.18, 7.47, 10.77], [6.63, 9.83, 10.79], [2.41, 10.31, 11.45], [6.16, 12.91, 11.5], [4.52, 9.38, 11.64], [2.7, 12.62, 11.77], [1.06, 9.1, 11.87], [4.8, 11.71, 11.93], [0.61, 12.15, 12.54], [2.74, 7.9, 12.6], [6.27, 8.02, 12.76], [0.94, 9.58, 13.79], [4.46, 9.69, 13.95], [2.99, 12.11, 14.01], [5.73, 12.56, 14.63], [6.16, 8.5, 14.68], [0.9, 11.66, 14.8], [2.7, 8.18, 14.9], [4.36, 11.35, 15.03], [4.79, 7.29, 15.07], [0.61, 7.73, 15.69], [6.06, 10.16, 15.76], [2.66, 10.27, 15.92], [4.26, 11.83, 16.94], [0.86, 11.95, 17.1], [2.99, 7.69, 17.17], [5.73, 8.14, 17.79], [2.56, 10.75, 17.83], [0.9, 7.24, 17.96], [6.03, 10.44, 18.06], [4.36, 6.93, 18.18], [1.19, 9.54, 18.23], [3.93, 9.99, 18.85], [2.46, 12.41, 18.91], [5.99, 12.52, 19.07], [4.26, 7.41, 20.1], [0.84, 7.5, 20.29], [6.32, 9.96, 20.32], [2.12, 10.39, 20.94], [5.89, 13.0, 20.97], [4.21, 9.52, 21.14], [2.49, 12.72, 21.25], [0.75, 9.19, 21.34], [4.54, 11.79, 21.36], [0.36, 12.26, 21.99], [2.44, 7.98, 22.11], [5.88, 8.17, 22.2], [0.66, 9.67, 23.23], [4.07, 9.87, 23.45], [2.86, 12.33, 23.48], [5.48, 12.7, 24.27], [5.76, 8.63, 24.11], [0.66, 11.79, 24.15], [2.19, 8.39, 24.57], [4.06, 11.42, 24.66], [4.33, 7.57, 24.85], [0.12, 7.75, 25.05], [5.83, 10.26, 25.15], [2.32, 10.69, 25.38], [1.28, 8.35, 48.65], [4.75, 8.35, 48.26], [1.28, 8.35, 46.1], [6.51, 6.69, 46.05], [6.44, 10.02, 46.06], [4.74, 8.36, 43.77], [1.28, 8.35, 43.48], [4.74, 8.36, 40.67], [1.28, 8.36, 40.37], [4.74, 8.36, 38.08], [6.44, 10.02, 38.08], [6.51, 6.69, 38.08], [1.28, 8.36, 35.79], [4.74, 8.35, 35.49], [1.28, 8.36, 32.68], [4.74, 8.36, 32.39], [1.33, 8.3, 30.02], [2.74, 10.26, 30.15], [3.38, 6.98, 30.12], [4.95, 8.19, 27.59], [1.66, 8.28, 27.52], [1.42, 1.68, 48.65], [4.88, 1.68, 48.26], [1.42, 1.68, 46.1], [6.65, 0.01, 46.05], [6.58, 3.35, 46.06], [4.88, 1.68, 43.77], [1.42, 1.68, 43.48], [4.88, 1.68, 40.67], [1.42, 1.68, 40.37], [4.88, 1.68, 38.08], [6.58, 3.35, 38.08], [6.64, 0.01, 38.08], [1.42, 1.68, 35.79], [4.88, 1.68, 35.49], [1.42, 1.68, 32.68], [4.88, 1.68, 32.39], [1.37, 1.67, 30.04], [2.8, 3.63, 30.0], [3.38, 0.22, 30.12], [4.62, 1.72, 27.77], [1.29, 1.57, 27.55], [4.67, 11.69, 48.65], [1.21, 11.69, 48.26], [4.67, 11.69, 46.1], [2.98, 10.02, 46.05], [3.18, 0.01, 46.06], [1.21, 11.69, 43.77], [4.67, 11.69, 43.48], [1.21, 11.69, 40.67], [4.67, 11.69, 40.37], [1.21, 11.69, 38.08], [3.19, 0.01, 38.08], [2.97, 10.02, 38.08], [4.67, 11.69, 35.79], [1.21, 11.69, 35.49], [4.67, 11.69, 32.68], [1.21, 11.69, 32.39], [4.66, 11.67, 30.14], [6.59, 13.07, 30.07], [6.22, 9.76, 29.93], [1.34, 11.57, 27.78], [4.49, 11.86, 27.29], [4.81, 5.02, 48.65], [1.35, 5.01, 48.26], [4.81, 5.02, 46.1], [3.12, 3.35, 46.05], [3.05, 6.68, 46.06], [1.35, 5.02, 43.77], [4.81, 5.02, 43.48], [1.35, 5.02, 40.67], [4.81, 5.02, 40.37], [1.35, 5.02, 38.08], [3.05, 6.69, 38.08], [3.11, 3.35, 38.08], [4.81, 5.02, 35.79], [1.35, 5.02, 35.49], [4.81, 5.02, 32.68], [1.35, 5.02, 32.39], [4.78, 5.02, 30.1], [-0.1, 6.35, 29.89], [6.28, 3.09, 30.04], [1.28, 4.82, 27.48], [4.57, 5.06, 27.39]], "largest_force_eV_per_A": 0.039}, "notes_on_the_results": {"warnings": ["In the slab of Ba₂HfS₄, the elements' potentials have shifted from the bulk's by amounts that differ by 0.27 eV, and their mean places its edges."]}, "run_times": ["structure search with the learned potential PET-MAD and D3 (228 atoms): 723 s on 16 vCPUs (AMD EPYC).", "r²SCAN+rVV10 potentials and edges of a bulk crystal in our DFT code, 2 runs (7 to 12 atoms): 4 to 10 s each on 16 vCPUs (AMD EPYC).", "HSE06 band edges of a bulk crystal in our DFT code, 2 runs (7 to 12 atoms): 9 to 12 s each on 16 vCPUs (AMD EPYC).", "r²SCAN+rVV10 relaxation of a slab in our DFT code, 3 runs (84 to 228 atoms): 68 to 1,613 s each on 16 vCPUs (AMD EPYC, Intel Xeon).", "r²SCAN+rVV10 single point of a slab in our DFT code, 3 runs (84 to 228 atoms): 48 to 708 s each on 16 vCPUs (AMD EPYC, Intel Xeon)."]}